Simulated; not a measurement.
{"formula": "Ba7Ge(BO3)6", "space_group": "R-3", "property": "orbital make-up of the electronic states", "method": {"name": "r²SCAN, with Löwdin's projections of the states", "program": "our DFT code", "known_error": "In our tests on 61 crystals, our DFT code and VASP agreed within 0.05 eV on a centre and 1 point on a share nine times in ten, but another choice of orbitals often changes a share by 10 to 60% of itself, and typically moves a centre by 0.1 eV, or by 0.3 for an early metal's d and 0.7 for a metal's p."}, "notes": ["Our DFT code projects the states on free atoms' orbitals, made orthogonal by Löwdin's method, and our own script averages over energy, so counts and shares are approximate.", "A shell's centre is the mean energy of the middle 80% of its filled states, over all its element's atoms, and its marks are the means around their 10% and 90% points. Its count includes its share of the bonds, so a formally empty shell has one too.", "What a shell has below the lowest energy that is counted, as in the 2s bands of N, O and F, is left out, so its count can be short.", "Energies are from the valence-band top, and states are counted down to −12 eV, or −17 for Ba 5p and Ge 4s. A shell may have gaps between its marks, so its centre is a mean and needn't be a level. Weight in a distant band can pull a mark far out, and the centre too.", "The shares of the highest filled and the lowest empty state are means over any states that are degenerate with them. Those within 0.3 eV can differ, since a flatter band nearby can outweigh that state.", "The empty d shell of Ba is projected on for the shares, and not for the counts.", "The d shell of Ba is wide enough to take in part of the neighbours' states, so its weight in the filled states can be too high.", "These states are calculated without spin–orbit coupling, which would split Ba 5p.", "The remaining notes are on the crystal's structure and ground state.", "The gap in r²SCAN is typically 20 to 30% too narrow, by our tests."], "caution": "Some of these results are doubtful; see the notes after them.", "structure": {"cell": {"a": 13.019, "c": 9.494}, "sites": [["Ba", "3a", 0, 0, 0], ["Ba", "18f", 0.0362, 0.4694, 0.2989], ["Ge", "3b", 0, 0, 0.5], ["B", "18f", 0.0575, 0.1856, 0.2571], ["O", "18f", 0.0101, 0.2532, 0.212], ["O", "18f", 0.0285, 0.1375, 0.3948], ["O", "18f", 0.0338, 0.8643, 0.1776]], "relaxed_in": "r²SCAN", "starting_structure": "a guess, made by putting other elements into another crystal's structure, and relaxing or resizing it with learned potentials"}, "values": {"filled_shells": {"Ba 5p": {"electrons_per_atom": 5.9, "centre_eV": -10.42, "lower_mark_eV": -10.7, "upper_mark_eV": -9.0}, "Ge 4s": {"electrons_per_atom": 0.6, "centre_eV": -8.84, "lower_mark_eV": -9.3, "upper_mark_eV": -3.8}, "Ge 4p": {"electrons_per_atom": 1.1, "centre_eV": -5.88, "lower_mark_eV": -7.1, "upper_mark_eV": -2.1}, "B 2p": {"electrons_per_atom": 1.1, "centre_eV": -3.88, "lower_mark_eV": -6.7, "upper_mark_eV": -2.6}, "O 2p": {"electrons_per_atom": 5.1, "centre_eV": -2.3, "lower_mark_eV": -5.6, "upper_mark_eV": -0.4}}, "shares_within_0.3_eV_of_the_valence_band_top_percent": {"O 2p": 93, "Ba 5d": 3, "the rest": 3}, "shares_within_0.3_eV_of_the_conduction_band_bottom_percent": {"Ge 4s": 20, "O 2p": 14, "Ba 5d": 8, "B 2p": 5, "the rest": 53}, "shares_of_the_highest_filled_state_percent": {"O 2p": 94, "Ba 5d": 2, "the rest": 4}, "shares_of_the_lowest_empty_state_percent": {"Ge 4s": 17, "O 2p": 11, "Ba 5d": 6, "B 2p": 4, "the rest": 62}}, "ground_state": {"method": "r²SCAN", "program": "our DFT code", "energy_above_hull_meV_per_atom": 9, "magnetic_order": "none"}, "notes_on_the_results": {"notes": ["The highest energy at which Ba 5p holds most of the states is −9.85 eV, and the next band begins 0.60 eV above that.", "The rest of the states lies in shells that aren't named, such as most elements' outer s, or in no orbital, as between the atoms. At the conduction-band bottom it is so large that the named shells are a poor description. Most metals' empty p shells aren't projected on, so their neighbours' counts and shares take in part of that weight."]}, "run_times": {"this_property": ["Our DFT code, r²SCAN single point with density of states, 2 runs (32 atoms, 4×4×4 k-mesh, 8×8×8 k-mesh for the density of states): 56 to 61 s each on 16 vCPUs (AMD EPYC).", "Of these, the runs added for the analysis of the shells (methods run: r²SCAN) used 15 vCPU-minutes.", "Of these, the runs added for the analysis of the band edges (methods run: r²SCAN) used 16 vCPU-minutes.", "A calculation may also rest on runs that weren't added for it."]}}